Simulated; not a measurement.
{"material": "P6₃/mmc AlTi₄N₃(0001) on F-43m AlP(111)A", "family": "metals on semiconductors and insulators", "design": {"substrate": "AlP", "film": "AlTi4N3", "fit": 1}, "method": "One abrupt interface between two stoichiometric slabs in vacuum, at 0 K, with the film strained to the substrate. Indices are on the axes of each space group's standard setting. Each crystal was relaxed beforehand in r²SCAN+rVV10 in VASP. The learned potential PET-MAD ranked its faces and endings, and with D3 chose the arrangement, and but for magnetic metals and some other magnets set the film's thinning and inner displacements and each slab's far face, which DFT holds as they are. r²SCAN+rVV10 in our DFT code (PAW, 480 eV, dipole correction) relaxed up to 6 Å on each side of the interface, and the same atoms of each slab alone, for up to three pairs of endings. The values are those of the pair with the highest work of separation less the cost of its two cuts, which is the potential's less what the bare slabs gain in DFT. Band edges are those of the unstrained bulk crystals in HSE06, plus any spin–orbit shift from r²SCAN in VASP, lined up by the atoms' potentials in each slab's middle, and followed to the interface along any field there.", "check_against_measurements": {"summary": "The barriers were compared with published measurements on 249 pairs, whatever face was measured and with a pair's two barriers related by its measured gap, and were 0.45 eV off for electrons and 0.53 for holes (root mean square), with the largest misses on wide gaps. Their differences between two substrates under one metal beat predicting none, though for electrons only narrowly without the gaps of over 5 eV, but those between two metals on one substrate didn't: they were 0.44 eV off against 0.38, though 70% of those measured at 0.2 eV or more had the right sign. The works were compared with those of 62 pairs, mostly from liquid drops on ceramics or glass and then raised by 28% (the median by which the solid metals' calculated surface energies exceed their liquids' measured surface tensions), and were 0.76 J/m² too high on average, most of all on nitrides, SiC and diamond, and their differences were worse than predicting none (1.04 against 0.54 J/m²). The dipole is unchecked. Where two metals' barriers were calculated to differ by 0.65 eV or more, the measured difference was typically a third of that, so a ranking of metals is the calculation's, and may not hold in real contacts. The 25 electron barriers that were calculated at 0.6 eV or less, with 1.5 eV or more for holes, were 0.5 eV too low on average. About a fifth of the library was added after this comparison: most of its magnets, ordered alloys and semimetals, every crystal of over 24 atoms, and those with Pr, Nd or a noble gas. Eleven electron barriers with those metals, seven of them Cr's, were then 0.77 eV off, or 0.43 without Cr on BN, which was 2.2 eV too low. Three more were stopped unfinished.", "properties": {"electron barrier": {"bar": "missed, with an error in a change of substrate of 0.63 eV, against a bar of 0.40 and 1.31 for predicting no change", "least_change_taken_as_resolved": "0.65 eV"}, "hole barrier": {"bar": "missed, with an error in a change of substrate of 0.80 eV, against a bar of 0.40 and 1.71 for predicting no change", "least_change_taken_as_resolved": "0.8 eV"}}, "failed": {"a barrier's change between two metals on one substrate": "an error of 0.44 eV, against a bar of 0.40 and 0.38 for predicting no change", "work of separation": "an error in a change of 1.04 J/m², against a bar of 0.45 and 0.54 for predicting no change"}}, "known_limit": "Against measurements of liquid metals on crystals with a gap, this method's works of separation did worse than predicting no change. They are those of ideal, clean faces, and can be many times the measured ones, above all on diamond, SiC and nitrides. Our DFT code often warns that a k-mesh, which is shifted off Γ, lacks the crystal's symmetry. For 107 bulk crystals with that warning, the HSE06 gaps were within 0.1 eV of VASP's. Its effect on the slabs is untested.", "warnings": ["Nothing tests how far the two crystals would react in time, or whether this interface could be grown. Other faces, endings or oxygen contents can give very different values."], "caution": "Some of these results are doubtful; see the notes after them.", "substrate": {"formula": "AlP", "space_group": "F-43m", "lattice_lengths_A": [5.464, 5.464, 5.464], "face": "(111)A", "cells_in_the_ending": 4, "outer_planes_before_relaxing": "Al₃, P₄ at 0.8 Å", "on_the_relaxed_bare_face": "each element's outermost atom lies at a depth of 0.0 Å for Al and 0.1 Å for P", "hse06_gap_eV": 2.27, "r2scan_rvv10_gap_without_spin_orbit_coupling_eV": 1.86, "spin_orbit_coupling_included": false, "bare_ionisation_energy_eV": 5.39, "bare_electron_affinity_eV": 3.12}, "film": {"formula": "AlTi4N3", "space_group": "P6_3/mmc", "lattice_lengths_A": [2.978, 2.978, 23.392], "face": "(0001)", "cells_in_the_ending": 1, "outer_planes_before_relaxing": "Ti, N at 1.2 Å, Ti at 2.4 Å", "on_the_relaxed_bare_face": "each element's outermost atom lies at a depth of 0.0 Å for Ti, 1.1 Å for N and 9.5 Å for Al", "note": "The lattice lengths are the unstrained crystal's, and the bare levels the strained film's.", "bare_work_function_eV": 4.91}, "fit": "7 cells of AlTi₄N₃(0001) on 4 of AlP(111)A, with [1-540] along [10-1], in 51.7 Å² and 112 atoms; the film is strained by −1.9% and −1.9% in the plane and +1.4% along its normal", "values": {"electron_barrier_eV": 0.68, "hole_barrier_eV": 1.59, "work_of_separation_J_per_m2": 2.97, "shortest_distance_across_A": 2.48, "interface_dipole_eV": 1.12}, "standard_errors": {}, "definitions": {"electron_barrier_eV": "The substrate's conduction edge less the Fermi level.", "hole_barrier_eV": "The Fermi level less the substrate's valence edge.", "work_of_separation_J_per_m2": "The energy to part the interface into two relaxed slabs, with the film still strained.", "shortest_distance_across_A": "The shortest distance between an atom of the substrate and one of the film.", "interface_dipole_eV": "How far joining raises the film's levels against the substrate's, from where a common vacuum level puts them."}, "search": ["the learned potential PET-MAD, with D3's dispersion, relaxed 64 placings of 4 pairs of endings, and has a work of separation of 3.32 J/m² for this one", "AlP(111)A is made neutral by a partly filled outer plane, and ends, before relaxing and in 4 cells of its face, in Al₃, P₄ at 0.8 Å", "AlTi₄N₃ ends, before relaxing and in one cell of its face, in Ti, N at 1.2 Å, Ti at 2.4 Å"], "other_endings": ["in the same DFT with AlP ending in P, Al₄ at 2.4 Å, which ranks 0.23 J/m² behind: electron barrier 0.76 eV, hole barrier 1.50 eV, dipole −0.13 eV and work of separation 2.94 J/m², with a bare ionisation energy of 6.55 eV for AlP and Ti–P nearest across (its joined cell's furthest atom, of P, moved 2.30 Å; less sure, for a field in a slab, states deep in a bare slab's gap, a rearranged joined cell and a rearranged bare slab)"], "bonding": "shortest distance across 2.48 Å (Ti–P, the film's atom first); contacts within 1.17 times their covalent radii and 0.7 Å of both atoms' shortest: Ti–P 23.2 per nm² at 2.48–2.85 Å, Ti–Al 13.5 per nm² at 2.64–3.28 Å", "structure": {"cell_A": [[7.727, 0.0, 0.0], [3.863, 6.692, 0.0], [0.0, 0.0, 44.8]], "symbols": "Al P P P P Al Al Al Al P P P P Al Al Al Al P P P P Al Al Al Al P P P P Al Al Al Al P P P P Al Al Al Al P P P P Al Al Al Al P P P P Al Al Al Al Ti N Ti N Ti N Ti Al Ti N Ti N Ti N Ti Al Ti N Ti N Ti N Ti Al Ti N Ti N Ti N Ti Al Ti N Ti N Ti N Ti Al Ti N Ti N Ti N Ti Al Ti N Ti N Ti N Ti", "substrate_atoms": 56, "positions_from_the_learned_potential_A": [[1.93, 1.12, 6.69], [3.77, 2.18, 7.59], [5.79, 5.69, 7.58], [7.82, 2.18, 7.58], [9.66, 5.58, 7.42], [11.44, 6.61, 8.46], [9.66, 3.51, 8.46], [7.87, 6.61, 8.46], [5.79, 3.35, 8.11], [5.79, 3.35, 10.58], [7.73, 6.69, 10.8], [9.66, 3.35, 10.8], [11.58, 6.69, 10.8], [1.93, 1.12, 11.53], [3.86, 4.46, 11.53], [5.8, 1.12, 11.53], [7.73, 4.46, 11.53], [7.73, 4.46, 13.89], [5.8, 1.12, 13.89], [3.86, 4.46, 13.89], [1.93, 1.12, 13.89], [3.86, 2.23, 14.68], [5.8, 5.58, 14.68], [7.73, 2.23, 14.68], [9.66, 5.58, 14.68], [9.66, 5.58, 17.05], [7.73, 2.23, 17.05], [5.8, 5.58, 17.05], [3.86, 2.23, 17.05], [5.8, 3.35, 17.83], [7.73, 6.69, 17.83], [1.93, 3.35, 17.83], [3.86, 6.69, 17.83], [0.0, 0.0, 20.2], [1.93, 3.35, 20.2], [7.73, 6.69, 20.2], [5.8, 3.35, 20.2], [7.73, 4.46, 20.99], [5.8, 1.12, 20.99], [3.86, 4.46, 20.99], [1.93, 1.12, 20.99], [1.94, 1.12, 23.35], [3.89, 4.48, 23.35], [5.78, 1.07, 23.35], [7.71, 4.45, 23.46], [9.69, 5.54, 24.17], [7.71, 2.16, 24.12], [5.76, 5.62, 24.21], [3.89, 2.25, 24.07], [4.01, 2.46, 26.43], [5.59, 6.04, 26.57], [7.52, 1.75, 26.47], [9.96, 5.53, 26.56], [9.44, 3.17, 26.38], [4.02, 0.07, 26.38], [6.21, 3.7, 26.48], [0.94, 1.32, 38.11], [2.59, 1.0, 35.87], [5.35, 6.42, 34.7], [0.93, 1.33, 33.49], [2.6, 1.0, 32.22], [5.33, 6.45, 30.96], [0.93, 1.3, 29.69], [2.61, 1.0, 28.48], [4.25, 5.14, 38.11], [5.9, 4.83, 35.87], [4.8, 3.56, 34.7], [4.24, 5.15, 33.49], [5.9, 4.83, 32.23], [4.77, 3.55, 30.96], [4.22, 5.16, 29.73], [5.91, 4.86, 28.73], [5.91, 0.36, 38.11], [7.56, 0.05, 35.87], [10.32, 5.47, 34.7], [5.9, 0.37, 33.49], [7.56, 0.05, 32.23], [10.33, 5.47, 30.96], [5.92, 0.38, 29.71], [7.57, 0.02, 28.38], [9.22, 4.19, 38.11], [3.14, 3.87, 35.87], [2.04, 2.6, 34.7], [9.21, 4.19, 33.49], [3.14, 3.87, 32.22], [2.04, 2.58, 30.94], [9.22, 4.17, 29.77], [3.11, 3.88, 28.52], [7.01, 6.1, 38.11], [8.66, 5.78, 35.87], [7.56, 4.51, 34.7], [7.0, 6.11, 33.49], [8.67, 5.79, 32.23], [7.57, 4.51, 31.0], [7.01, 6.14, 29.79], [8.69, 5.77, 28.67], [6.46, 3.23, 38.11], [8.11, 2.92, 35.87], [7.01, 1.64, 34.7], [6.45, 3.24, 33.49], [8.12, 2.91, 32.22], [7.01, 1.62, 30.95], [6.43, 3.23, 29.83], [8.05, 2.91, 28.62], [3.7, 2.27, 38.11], [5.35, 1.96, 35.87], [4.25, 0.69, 34.7], [3.69, 2.28, 33.49], [5.35, 1.96, 32.22], [4.25, 0.71, 30.95], [3.7, 2.28, 29.71], [5.36, 1.99, 28.52]], "relaxed_positions_A": [[1.93, 1.12, 6.69], [3.77, 2.18, 7.59], [5.79, 5.69, 7.58], [7.82, 2.18, 7.58], [9.66, 5.58, 7.42], [11.44, 6.61, 8.46], [9.66, 3.51, 8.46], [7.87, 6.61, 8.46], [5.79, 3.35, 8.11], [5.79, 3.35, 10.58], [7.73, 6.69, 10.8], [9.66, 3.35, 10.8], [11.58, 6.69, 10.8], [1.93, 1.12, 11.53], [3.86, 4.46, 11.53], [5.8, 1.12, 11.53], [7.73, 4.46, 11.53], [7.73, 4.46, 13.89], [5.8, 1.12, 13.89], [3.86, 4.46, 13.89], [1.93, 1.12, 13.89], [3.86, 2.23, 14.68], [5.8, 5.58, 14.68], [7.73, 2.23, 14.68], [9.66, 5.58, 14.68], [9.66, 5.58, 17.05], [7.73, 2.23, 17.05], [5.8, 5.58, 17.05], [3.86, 2.23, 17.05], [5.8, 3.35, 17.83], [7.73, 6.69, 17.83], [1.93, 3.35, 17.83], [3.86, 6.69, 17.83], [0.0, 0.0, 20.2], [1.93, 3.35, 20.2], [7.73, 6.69, 20.2], [5.8, 3.35, 20.2], [7.73, 4.46, 20.99], [5.8, 1.12, 20.99], [3.86, 4.46, 20.99], [1.93, 1.12, 20.99], [1.93, 1.12, 23.34], [3.85, 4.49, 23.35], [5.8, 1.12, 23.35], [7.71, 4.47, 23.42], [9.65, 5.59, 24.19], [7.73, 2.22, 24.18], [5.77, 5.61, 24.2], [3.87, 2.25, 24.09], [3.84, 2.29, 26.51], [5.55, 6.05, 26.6], [7.37, 1.89, 26.56], [9.99, 5.49, 26.61], [9.38, 3.19, 26.38], [4.0, -0.07, 26.36], [5.8, 3.64, 26.41], [0.97, 1.3, 38.18], [2.62, 0.98, 35.94], [5.38, 6.4, 34.77], [0.96, 1.3, 33.55], [2.62, 0.98, 32.29], [5.37, 6.42, 31.02], [0.96, 1.3, 29.78], [2.64, 0.97, 28.58], [4.28, 5.12, 38.18], [5.93, 4.81, 35.94], [4.83, 3.53, 34.77], [4.27, 5.13, 33.55], [5.93, 4.81, 32.3], [4.83, 3.53, 31.02], [4.27, 5.14, 29.78], [5.94, 4.85, 28.75], [5.94, 0.34, 38.18], [7.59, 0.03, 35.94], [10.35, 5.44, 34.77], [5.93, 0.35, 33.55], [7.59, 0.03, 32.29], [10.37, 5.44, 31.01], [5.94, 0.35, 29.78], [7.6, 0.03, 28.45], [9.25, 4.16, 38.18], [3.17, 3.85, 35.94], [2.07, 2.58, 34.77], [9.24, 4.17, 33.55], [3.17, 3.85, 32.29], [2.08, 2.59, 31.01], [9.26, 4.15, 29.82], [3.16, 3.85, 28.6], [7.04, 6.08, 38.18], [8.69, 5.76, 35.94], [7.59, 4.49, 34.77], [7.03, 6.08, 33.55], [8.7, 5.77, 32.3], [7.59, 4.49, 31.05], [7.05, 6.11, 29.83], [8.73, 5.74, 28.73], [6.49, 3.21, 38.18], [8.14, 2.89, 35.94], [7.04, 1.62, 34.77], [6.48, 3.21, 33.55], [8.14, 2.89, 32.3], [7.02, 1.61, 31.01], [6.46, 3.21, 29.84], [8.09, 2.88, 28.72], [3.73, 2.25, 38.18], [5.38, 1.94, 35.94], [4.28, 0.66, 34.77], [3.72, 2.26, 33.55], [5.38, 1.94, 32.29], [4.27, 0.67, 31.02], [3.72, 2.26, 29.79], [5.37, 1.96, 28.6]], "largest_force_eV_per_A": 0.072}, "notes_on_the_results": {"warnings": ["AlP's bare levels, and so the dipole, are those of its partly filled plane, and may be far from a real surface's. So may the line-up, where the crystals hardly bond."]}, "run_times": ["structure search with the learned potential PET-MAD and D3 (112 atoms): 235 s on 16 vCPUs (Intel Xeon).", "r²SCAN+rVV10 potentials and edges of a bulk crystal in our DFT code (2 atoms): 12 s on 16 vCPUs (AMD EPYC).", "HSE06 band edges of a bulk crystal in our DFT code (2 atoms): 4 s on 16 vCPUs (AMD EPYC).", "r²SCAN+rVV10 relaxation of a slab in our DFT code, 5 runs (56 to 112 atoms): 70 to 1,433 s each on 16 vCPUs (Intel Xeon).", "r²SCAN+rVV10 single point of a slab in our DFT code, 5 runs (56 to 112 atoms): 41 to 573 s each on 16 vCPUs (AMD EPYC, Intel Xeon)."]}